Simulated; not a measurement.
{"material": "I4₁/amd Sn(110) on Pc Ag₂ZnSiS₄(010)", "family": "metals on semiconductors and insulators", "design": {"substrate": "Ag2ZnSiS4", "film": "Sn", "fit": 1}, "method": "One abrupt interface between two stoichiometric slabs in vacuum, at 0 K, with the film strained to the substrate. Each crystal was relaxed beforehand in r²SCAN+rVV10 in VASP. The learned potential PET-MAD ranked its faces and endings, and with D3 chose the arrangement, and but for a ferromagnet set the film's thinning and inner displacements and each slab's far face, which DFT holds as they are. r²SCAN+rVV10 in our DFT code (PAW, 480 eV, dipole correction) relaxed up to 6 Å on each side of the interface, and the same atoms of each slab alone, for up to three pairs of endings. The values are those of the pair with the highest work of separation less what its two cuts cost in the potential. Band edges are those of the unstrained bulk crystals in HSE06, plus any spin–orbit shift from r²SCAN in VASP, lined up by the atoms' potentials in each slab's middle, and followed to the interface along any field there.", "check_against_measurements": {"summary": "The barriers were compared with published measurements on 249 pairs, whatever face was measured and with a pair's two barriers related by its measured gap, and were 0.45 eV off for electrons and 0.53 for holes (root mean square), with the largest misses on wide gaps. Their differences between two substrates under one metal beat predicting none, though for electrons only narrowly without the gaps of over 5 eV, but those between two metals on one substrate didn't: they were 0.44 eV off against 0.38, though 70% of those measured at 0.2 eV or more had the right sign. The works were compared with those of 62 pairs, mostly from liquid drops on ceramics or glass and then raised by 28% (the median by which the solid metals' calculated surface energies exceed their liquids' measured surface tensions), and were 0.76 J/m² too high on average, most of all on nitrides, SiC and diamond, and their differences were worse than predicting none (1.04 against 0.54 J/m²). The dipole is unchecked. Where two metals' barriers were calculated to differ by 0.65 eV or more, the measured difference was typically a third of that, so a ranking of metals is the calculation's, and may not hold in real contacts. The 25 electron barriers that were calculated at 0.6 eV or less, with 1.5 eV or more for holes, were 0.5 eV too low on average. About a fifth of the library was added after this comparison: most of its magnets, ordered alloys and semimetals, every crystal of over 24 atoms, and those with Pr, Nd or a noble gas. Eleven electron barriers with those metals, seven of them Cr's, were then 0.77 eV off, or 0.43 without Cr on BN, which was 2.2 eV too low. Three more were stopped unfinished.", "properties": {"electron barrier": {"bar": "missed, with an error in a change of substrate of 0.63 eV, against a bar of 0.40 and 1.31 for predicting no change", "least_change_taken_as_resolved": "0.65 eV"}, "hole barrier": {"bar": "missed, with an error in a change of substrate of 0.80 eV, against a bar of 0.40 and 1.71 for predicting no change", "least_change_taken_as_resolved": "0.8 eV"}}, "failed": {"a barrier's change between two metals on one substrate": "an error of 0.44 eV, against a bar of 0.40 and 0.38 for predicting no change", "work of separation": "an error in a change of 1.04 J/m², against a bar of 0.45 and 0.54 for predicting no change"}}, "known_limit": "Against measurements of liquid metals on crystals with a gap, this method's works of separation did worse than predicting no change. They are those of ideal, clean faces, and can be many times the measured ones, above all on diamond, SiC and nitrides.", "warnings": ["Nothing tests whether the two crystals would react, or whether this interface could be grown. Other faces, endings or oxygen contents can give very different values."], "substrate": {"formula": "Ag2ZnSiS4", "space_group": "Pc", "lattice_lengths_A": [6.402, 6.529, 10.095], "face": "(010)", "cells_in_the_ending": 1, "outer_planes_before_relaxing": "AgZnS₂, SiS at 1.0 Å, AgS at 1.3 Å", "hse06_gap_eV": 2.98, "spin_orbit_coupling_included": true, "bare_ionisation_energy_eV": 6.68, "bare_electron_affinity_eV": 3.7}, "film": {"formula": "Sn", "space_group": "I4_1/amd", "lattice_lengths_A": [5.836, 5.836, 3.185], "face": "(110)", "cells_in_the_ending": 1, "outer_planes_before_relaxing": "Sn, Sn at 2.1 Å", "bare_work_function_eV": 4.52}, "fit": "4 cells of Sn(110) on 1 of Ag₂ZnSiS₄(010), with [001] along [100], in 50.3 Å² and 72 atoms; the film is strained by +0.5% and −4.8% in the plane and +2.2% along its normal", "values": {"electron_barrier_eV": 1.43, "hole_barrier_eV": 1.55, "work_of_separation_J_per_m2": 0.54, "shortest_distance_across_A": 2.71, "interface_dipole_eV": -0.61}, "standard_errors": {}, "definitions": {"electron_barrier_eV": "The substrate's conduction edge less the Fermi level.", "hole_barrier_eV": "The Fermi level less the substrate's valence edge.", "work_of_separation_J_per_m2": "The energy to part the interface into two relaxed slabs, with the film still strained.", "shortest_distance_across_A": "The shortest distance between an atom of the substrate and one of the film.", "interface_dipole_eV": "How far joining raises the film's levels against the substrate's, from where a common vacuum level puts them."}, "search": ["the learned potential PET-MAD, with D3's dispersion, relaxed 32 placings, and has a work of separation of 0.47 J/m² for this one", "Ag₂ZnSiS₄ ends, before relaxing and in one cell of its face, in AgZnS₂, SiS at 1.0 Å, AgS at 1.3 Å", "Sn ends, before relaxing and in one cell of its face, in Sn, Sn at 2.1 Å"], "other_endings": [], "bonding": "shortest distance across 2.71 Å (Sn–Zn, the film's atom first); contacts within 1.17 times their covalent radii and 0.7 Å of both atoms' shortest: Sn–Zn 2.0 per nm² at 2.71 Å, Sn–Ag 4.0 per nm² at 2.72–2.95 Å", "structure": {"cell_A": [[6.402, 0.0, 0.0], [-0.065, 7.858, 0.0], [0.0, 0.0, 44.8]], "symbols": "S Ag S Zn S Si Ag S S Ag Si S Zn S Ag S S Ag S Zn S Si Ag S S Ag Si S Zn S Ag S S Ag S Zn S Si Ag S S Ag Si S Zn S Ag S Sn Sn Sn Sn Sn Sn Sn Sn Sn Sn Sn Sn Sn Sn Sn Sn Sn Sn Sn Sn Sn Sn Sn Sn", "substrate_atoms": 48, "positions_from_the_learned_potential_A": [[3.69, 6.22, 7.0], [5.93, 5.83, 7.88], [4.04, 1.84, 7.32], [6.16, 1.88, 8.06], [1.08, 0.06, 7.93], [3.24, 0.03, 8.14], [3.35, 4.12, 8.35], [0.75, 3.83, 8.7], [3.79, 7.84, 10.23], [-0.06, 7.83, 10.28], [0.01, 3.99, 10.7], [4.28, 4.07, 10.77], [3.19, 5.99, 11.48], [0.85, 5.76, 11.53], [3.09, 1.98, 11.54], [0.6, 2.17, 11.67], [3.78, 6.13, 13.75], [6.26, 5.9, 13.88], [4.05, 1.79, 13.91], [6.38, 2.03, 13.92], [1.09, 0.14, 14.67], [3.22, 0.04, 14.77], [3.17, 3.93, 14.98], [0.65, 3.87, 15.15], [3.82, 7.8, 16.8], [-0.06, 7.86, 16.97], [-0.02, 3.97, 17.18], [4.26, 4.07, 17.28], [3.14, 5.96, 18.03], [0.82, 5.72, 18.04], [3.09, 1.98, 18.07], [0.61, 2.2, 18.2], [3.72, 6.12, 20.31], [6.2, 6.03, 20.36], [4.06, 1.79, 20.46], [6.38, 2.06, 20.43], [1.09, 0.18, 21.18], [3.2, 0.05, 21.33], [3.11, 3.91, 21.52], [0.59, 3.95, 21.58], [3.76, 7.78, 23.39], [6.29, 7.72, 23.43], [-0.01, 3.89, 23.61], [4.25, 3.92, 23.82], [3.18, 5.84, 24.55], [0.82, 5.63, 24.53], [3.35, 1.86, 25.1], [0.72, 2.13, 24.54], [1.13, 0.16, 37.8], [1.91, 2.13, 35.73], [2.73, 0.17, 33.59], [0.04, 2.3, 31.47], [1.0, 0.14, 29.8], [2.31, 1.64, 27.62], [5.9, 4.09, 37.8], [0.28, 6.06, 35.73], [1.09, 4.1, 33.59], [5.28, 5.94, 31.42], [5.95, 4.06, 28.98], [0.05, 6.64, 27.22], [4.33, 0.16, 37.8], [5.11, 2.13, 35.73], [5.93, 0.17, 33.59], [3.33, 2.2, 31.47], [4.34, 0.15, 29.43], [5.63, 1.75, 26.83], [2.7, 4.09, 37.8], [3.48, 6.06, 35.73], [4.3, 4.1, 33.59], [2.16, 5.94, 31.49], [2.77, 4.14, 29.18], [3.28, 6.3, 27.23]], "relaxed_positions_A": [[3.69, 6.22, 7.0], [5.93, 5.83, 7.88], [4.04, 1.84, 7.32], [6.16, 1.88, 8.06], [1.08, 0.06, 7.93], [3.24, 0.03, 8.14], [3.35, 4.12, 8.35], [0.75, 3.83, 8.7], [3.79, 7.84, 10.23], [-0.06, 7.83, 10.28], [0.01, 3.99, 10.7], [4.28, 4.07, 10.77], [3.19, 5.99, 11.48], [0.85, 5.76, 11.53], [3.09, 1.98, 11.54], [0.6, 2.17, 11.67], [3.78, 6.13, 13.75], [6.26, 5.9, 13.88], [4.05, 1.79, 13.91], [6.38, 2.03, 13.92], [1.09, 0.14, 14.67], [3.22, 0.04, 14.77], [3.17, 3.93, 14.98], [0.65, 3.87, 15.15], [3.82, 7.8, 16.8], [-0.06, 7.86, 16.97], [-0.02, 3.97, 17.18], [4.26, 4.07, 17.28], [3.14, 5.96, 18.03], [0.82, 5.72, 18.04], [3.09, 1.98, 18.07], [0.61, 2.2, 18.2], [3.74, 6.13, 20.31], [6.21, 6.02, 20.36], [4.05, 1.78, 20.45], [6.37, 2.04, 20.44], [1.08, 0.17, 21.21], [3.2, 0.05, 21.35], [3.13, 3.92, 21.48], [0.61, 3.95, 21.56], [3.76, 7.8, 23.41], [6.29, 7.81, 23.49], [-0.0, 3.91, 23.6], [4.25, 3.95, 23.77], [3.17, 5.85, 24.56], [0.8, 5.67, 24.51], [3.35, 1.96, 25.08], [0.73, 2.17, 24.55], [1.1, 0.16, 37.82], [1.88, 2.13, 35.75], [2.7, 0.17, 33.6], [0.1, 2.26, 31.51], [0.98, 0.07, 29.8], [2.35, 1.61, 27.58], [5.87, 4.09, 37.82], [0.25, 6.06, 35.75], [1.06, 4.1, 33.6], [5.25, 5.97, 31.47], [5.91, 4.09, 29.01], [0.01, 6.56, 27.2], [4.3, 0.16, 37.82], [5.08, 2.13, 35.75], [5.9, 0.17, 33.6], [3.42, 2.18, 31.53], [4.29, 0.15, 29.36], [5.62, 1.77, 26.95], [2.67, 4.09, 37.82], [3.45, 6.06, 35.75], [4.26, 4.1, 33.6], [2.19, 5.91, 31.53], [2.67, 4.07, 29.18], [3.35, 6.17, 27.24]], "largest_force_eV_per_A": 0.035}, "run_times": ["structure search with the learned potential PET-MAD and D3 (72 atoms): 156 s on 16 vCPUs (AMD EPYC).", "r²SCAN+rVV10 potentials and edges of a bulk crystal in our DFT code (16 atoms): 14 s on 16 vCPUs (AMD EPYC).", "HSE06 band edges of a bulk crystal in our DFT code (16 atoms): 9 s on 16 vCPUs (AMD EPYC).", "r²SCAN+rVV10 relaxation of a slab in our DFT code, 3 runs (24 to 72 atoms): 33 to 167 s each on 16 vCPUs (AMD EPYC, Intel Xeon).", "r²SCAN+rVV10 single point of a slab in our DFT code, 3 runs (24 to 72 atoms): 36 to 130 s each on 16 vCPUs (AMD EPYC)."]}